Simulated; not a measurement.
{"formula": "KInCl4", "space_group": "Pnna", "property": "Bader charges", "method": {"name": "r²SCAN+rVV10, with Bader's analysis of the density", "program": "our DFT code", "known_error": "In our tests on over 100 crystals, our DFT code's and VASP's mean charges of an element differed by 0.01 e in the median, and by about 0.3 e at most, in perchlorates, where our DFT code's match a calculation with all the electrons."}, "notes": ["A Bader charge is not an oxidation state: in a salt it's usually smaller, and in an alloy it also counts how the atoms share the space.", "Our own script averages the atoms' charges, and gives any maximum of the density on a bond between two like atoms of a non-metal or metalloid to those atoms.", "The remaining notes are on the crystal's structure and ground state.", "The gap of a halide in r²SCAN+rVV10 is typically 25 to 35% too narrow, by our tests."], "values": {"mean_charges_e": {"K": 0.87, "In": 1.68, "Cl": -0.64}, "mean_basin_volumes_Å3": {"K": 20.8, "In": 16.8, "Cl": 34.6}}, "structure": {"cell": {"a": 7.542, "b": 9.7, "c": 9.697}, "sites": [["K", "4d", 0.1822, 0.25, 0.25], ["In", "4c", 0.25, 0, 0.686], ["Cl", "8e", 0.0067, 0.5449, 0.3201], ["Cl", "8e", 0.156, 0.691, 0.9499]], "relaxed_in": "r²SCAN+rVV10", "starting_structure": "a guess, made by putting other elements into another crystal's structure, and relaxing or resizing it with learned potentials"}, "ground_state": {"method": "r²SCAN+rVV10", "program": "our DFT code", "energy_above_hull_meV_per_atom": 31, "magnetic_order": "none"}, "notes_on_the_results": {"notes": ["The remaining notes are on the crystal's structure and ground state.", "Another structure of this formula, one built by analogy with a form of KTlCl₄, in space group I4_1/a, lies 11 meV per atom below the crystal."]}, "run_times": {"this_property": ["Our DFT code, r²SCAN+rVV10 single point with Bader charges (24 atoms, 54 k-points): 23 s on 16 vCPUs (Intel Xeon)."]}}